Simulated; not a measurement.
{"material": "Pnnm FeAs₂(001) on F-43m CdTe(110)", "family": "junctions of semiconductors and insulators", "design": {"substrate": "CdTe", "film": "FeAs2", "fit": 1}, "method": "One abrupt interface between two stoichiometric slabs in vacuum, at 0 K, with the film strained to the substrate. Indices are on the axes of each space group's standard setting. Each crystal was relaxed beforehand in r²SCAN+rVV10 in VASP. The learned potential PET-MAD ranked its faces and endings, and with D3 chose the arrangement, and but for magnetic metals and some other magnets set the film's thinning and inner displacements and each slab's far face, which DFT holds as they are. r²SCAN+rVV10 in our DFT code (PAW, 480 eV, dipole correction) relaxed up to 6 Å on each side of the interface, and the same atoms of each slab alone, for up to three pairs of endings. The values are those of the pair with the highest work of separation less the cost of its two cuts, which is the potential's less what the bare slabs gain in DFT. Band edges are those of the unstrained bulk crystals in HSE06, plus any spin–orbit shift from r²SCAN in VASP, lined up by the atoms' potentials in each slab's middle, and followed to the interface along any field there.", "check_against_measurements": {"summary": "The valence offsets were compared with published measurements on 103 pairs, whatever face was measured, and the conduction offsets on 40, many of them derived from measured gaps. They were 0.91 and 0.93 eV off (root mean square). Half of the valence offsets were within 0.38 eV, but 19 missed by over 1 eV, and the worst by 3.9 eV. Sorted afterwards, those with a face that is said to be made neutral by a partly filled plane, or with a warning of a field, did no better than predicting no change, and those with a gap of over 6 eV were about 1.2 eV off. The work and the dipole are unchecked. About a fifth of the library was added after this comparison: most of its magnets, ordered alloys and semimetals, every crystal of over 24 atoms, and those with Pr, Nd or a noble gas.", "properties": {"valence offset": {"bar": "missed, with a mean error in a change of 0.92 eV, against a bar of 0.35 and 1.76 for predicting no change", "least_change_taken_as_resolved": "0.95 eV"}, "conduction offset": {"bar": "missed, with a mean error in a change of 0.70 eV, against a bar of 0.35 and 1.42 for predicting no change", "least_change_taken_as_resolved": "0.95 eV"}}}, "known_limit": "Our DFT code often warns that a k-mesh, which is shifted off Γ, lacks the crystal's symmetry. For 107 bulk crystals with that warning, the HSE06 gaps were within 0.1 eV of VASP's. Its effect on the slabs is untested.", "warnings": ["FeAs₂ is taken to have no magnetic order, and so has no spin here, whether or not r²SCAN would give it a moment.", "Nothing tests how far the two crystals would react in time, or whether this interface could be grown. Other faces, endings or oxygen contents can give very different values."], "caution": "Some of these results are doubtful; see the notes after them.", "substrate": {"formula": "CdTe", "space_group": "F-43m", "lattice_lengths_A": [6.527, 6.527, 6.527], "face": "(110)", "cells_in_the_ending": 1, "outer_planes_before_relaxing": "CdTe, CdTe at 2.3 Å", "on_the_relaxed_bare_face": "each element's outermost atom lies at a depth of 0.0 Å for Te and 0.8 Å for Cd", "hse06_gap_eV": 1.29, "r2scan_rvv10_gap_without_spin_orbit_coupling_eV": 1.17, "spin_orbit_coupling_included": true, "bare_ionisation_energy_eV": 5.45, "bare_electron_affinity_eV": 4.16}, "film": {"formula": "FeAs2", "space_group": "Pnnm", "lattice_lengths_A": [5.241, 5.952, 2.864], "face": "(001)", "cells_in_the_ending": 1, "outer_planes_before_relaxing": "FeAs₂, FeAs₂ at 1.4 Å, FeAs₂ at 2.9 Å", "on_the_relaxed_bare_face": "each element's outermost atom lies at a depth of 0.0 Å for As and 0.1 Å for Fe", "note": "The lattice lengths are the unstrained crystal's, and the bare levels the strained film's.", "hse06_gap_eV": 1.32, "r2scan_rvv10_gap_without_spin_orbit_coupling_eV": 0.52, "spin_orbit_coupling_included": true, "bare_ionisation_energy_eV": 5.28, "bare_electron_affinity_eV": 3.96}, "fit": "4 cells of FeAs₂(001) on 4 of CdTe(110), with [110] along [1-1-2], in 120.5 Å² and 272 atoms; the film is strained by +1.5% and −4.9% in the plane and +1.4% along its normal", "values": {"valence_offset_eV": 0.38, "conduction_offset_eV": 0.41, "work_of_separation_J_per_m2": 0.77, "shortest_distance_across_A": 2.56, "interface_dipole_eV": 0.22, "alignment": "staggered (type II), with the lower conduction edge in CdTe and the higher valence edge in FeAs₂"}, "standard_errors": {}, "definitions": {"valence_offset_eV": "The film's valence edge less the substrate's.", "conduction_offset_eV": "The film's conduction edge less the substrate's.", "work_of_separation_J_per_m2": "The energy to part the interface into two relaxed slabs, with the film still strained.", "shortest_distance_across_A": "The shortest distance between an atom of the substrate and one of the film.", "interface_dipole_eV": "How far joining raises the film's levels against the substrate's, from where a common vacuum level puts them."}, "search": ["the learned potential PET-MAD, with D3's dispersion, relaxed 32 placings, and has a work of separation of 0.82 J/m² for this one", "CdTe ends, before relaxing and in one cell of its face, in CdTe, CdTe at 2.3 Å", "FeAs₂ ends, before relaxing and in one cell of its face, in FeAs₂, FeAs₂ at 1.4 Å, FeAs₂ at 2.9 Å"], "other_endings": [], "bonding": "shortest distance across 2.56 Å (Fe–Te, the film's atom first); contacts within 1.17 times their covalent radii and 0.7 Å of both atoms' shortest: Fe–Te 2.5 per nm² at 2.56–2.74 Å, Fe–Cd 1.7 per nm² at 2.62–2.87 Å, As–Cd 4.1 per nm² at 2.63–2.84 Å, As–Te 2.5 per nm² at 2.70–2.84 Å", "structure": {"cell_A": [[4.615, 6.527, 0.0], [-13.846, 6.527, 0.0], [0.0, 0.0, 60.48]], "symbols": "Cd Te Cd Te Cd Te Cd Te Cd Te Cd Te Cd Te Cd Te Cd Te Cd Te Cd Te Cd Te Cd Te Cd Te Cd Te Cd Te Cd Te Cd Te Cd Te Cd Te Cd Te Cd Te Cd Te Cd Te Cd Te Cd Te Cd Te Cd Te Cd Te Cd Te Cd Te Cd Te Cd Te Cd Te Cd Te Cd Te Cd Te Cd Te Cd Te Cd Te Fe As As Fe As As Fe As As Fe As As Fe As As Fe As As Fe As As Fe As As Fe As As Fe As As Fe As As Fe As As Fe As As Fe As As Fe As As Fe As As Fe As As Fe As As Fe As As Fe As As Fe As As Fe As As Fe As As Fe As As Fe As As Fe As As Fe As As Fe As As Fe As As Fe As As Fe As As Fe As As Fe As As Fe As As Fe As As Fe As As Fe As As Fe As As Fe As As Fe As As Fe As As Fe As As Fe As As Fe As As Fe As As Fe As As Fe As As Fe As As Fe As As Fe As As Fe As As Fe As As Fe As As Fe As As Fe As As Fe As As Fe As As Fe As As Fe As As Fe As As Fe As As Fe As As Fe As As Fe As As", "substrate_atoms": 80, "positions_from_the_learned_potential_A": [[-6.93, 10.26, 8.5], [-9.23, 11.57, 7.69], [-9.23, 6.46, 10.11], [-6.93, 8.11, 10.24], [-6.92, 9.79, 12.5], [-9.23, 11.42, 12.5], [-9.23, 13.05, 14.81], [-6.92, 8.16, 14.81], [-6.92, 9.79, 17.12], [-9.23, 11.42, 17.12], [-9.23, 6.53, 19.42], [-6.92, 8.16, 19.42], [-6.92, 9.79, 21.73], [-9.23, 11.42, 21.73], [-9.23, 6.53, 24.04], [-6.92, 8.16, 24.04], [-7.0, 9.57, 26.5], [-9.3, 11.29, 26.35], [-9.32, 5.57, 28.83], [-6.92, 7.65, 28.56], [-6.93, 3.73, 8.5], [-9.23, 5.04, 7.69], [-4.62, 6.46, 10.11], [-2.31, 8.11, 10.24], [-2.31, 9.79, 12.5], [-9.23, 4.9, 12.5], [-9.23, 6.53, 14.81], [-2.31, 8.16, 14.81], [-6.92, 3.26, 17.12], [-9.23, 4.9, 17.12], [-4.62, 6.53, 19.42], [-2.31, 8.16, 19.42], [-2.31, 9.79, 21.73], [-9.23, 4.9, 21.73], [-4.62, 6.53, 24.04], [-2.31, 8.16, 24.04], [-6.82, 3.47, 26.17], [-9.33, 4.71, 26.21], [-4.21, 6.77, 28.75], [-1.93, 8.68, 28.7], [2.3, 3.73, 8.5], [-0.0, 5.04, 7.69], [-9.23, 12.99, 10.11], [-11.54, 8.11, 10.24], [2.31, 3.26, 12.5], [-0.0, 4.9, 12.5], [0.0, 6.53, 14.81], [-11.54, 8.16, 14.81], [2.31, 3.26, 17.12], [0.0, 4.9, 17.12], [0.0, 0.0, 19.42], [-11.54, 8.16, 19.42], [-11.54, 9.79, 21.73], [-0.0, 4.9, 21.73], [0.0, 0.0, 24.04], [-11.54, 8.16, 24.04], [2.2, 3.16, 26.42], [0.07, 5.0, 26.41], [4.17, 6.5, 28.5], [-11.67, 7.65, 28.55], [-2.31, 3.73, 8.5], [-4.62, 5.04, 7.69], [-0.0, 6.46, 10.11], [-2.31, 1.58, 10.24], [-2.31, 3.26, 12.5], [-4.62, 4.9, 12.5], [-4.62, 6.53, 14.81], [-2.31, 1.63, 14.81], [-2.31, 3.26, 17.12], [-4.62, 4.9, 17.12], [0.0, 6.53, 19.42], [-2.31, 1.63, 19.42], [-2.31, 3.26, 21.73], [-4.62, 4.9, 21.73], [0.0, 6.53, 24.04], [-2.31, 1.63, 24.04], [-2.27, 3.46, 26.14], [-4.52, 5.08, 26.38], [0.0, 6.61, 28.71], [-2.37, 2.02, 28.53], [-2.59, 1.98, 52.6], [-0.36, 1.72, 52.79], [-0.21, 8.77, 52.78], [-0.28, 5.24, 51.32], [-2.14, 3.78, 51.35], [1.57, 6.7, 51.35], [-2.59, 1.98, 49.83], [-0.31, 1.71, 49.86], [-0.27, 8.77, 49.86], [-0.28, 5.24, 48.4], [-2.15, 3.77, 48.41], [1.59, 6.71, 48.41], [-2.59, 1.98, 46.96], [-0.31, 1.71, 46.96], [-0.27, 8.77, 46.96], [-0.29, 5.24, 45.51], [-2.16, 3.78, 45.51], [1.58, 6.71, 45.51], [-2.59, 1.98, 44.06], [-0.31, 1.71, 44.06], [-0.27, 8.77, 44.06], [-0.29, 5.24, 42.6], [-2.16, 3.78, 42.6], [1.58, 6.71, 42.6], [-2.59, 1.98, 41.15], [-0.31, 1.71, 41.15], [-0.27, 8.77, 41.15], [-0.29, 5.24, 39.7], [-2.16, 3.78, 39.7], [1.58, 6.71, 39.7], [-2.59, 1.98, 38.25], [-0.31, 1.71, 38.25], [-0.27, 8.77, 38.25], [-0.29, 5.24, 36.8], [-2.16, 3.78, 36.79], [1.58, 6.71, 36.8], [-2.59, 1.98, 35.36], [-0.3, 1.71, 35.33], [-0.27, 8.77, 35.33], [-0.29, 5.24, 33.95], [-2.15, 3.77, 33.88], [1.58, 6.71, 33.92], [-2.6, 1.98, 32.46], [-0.31, 1.7, 32.34], [-0.28, 8.78, 32.35], [-0.26, 5.25, 31.03], [-2.12, 3.75, 30.83], [1.54, 6.63, 31.1], [-9.51, 5.24, 52.6], [-7.28, 4.99, 52.79], [-7.13, 12.03, 52.78], [-7.21, 8.51, 51.32], [-9.06, 7.04, 51.35], [-5.35, 9.97, 51.35], [-9.52, 5.24, 49.83], [-7.23, 4.98, 49.86], [-7.19, 12.03, 49.86], [-7.21, 8.51, 48.4], [-9.08, 7.03, 48.41], [-5.34, 9.98, 48.41], [-9.52, 5.24, 46.96], [-7.23, 4.98, 46.96], [-7.19, 12.03, 46.96], [-7.21, 8.51, 45.51], [-9.08, 7.04, 45.51], [-5.34, 9.97, 45.51], [-9.52, 5.24, 44.06], [-7.23, 4.98, 44.06], [-7.19, 12.03, 44.06], [-7.21, 8.51, 42.6], [-9.08, 7.04, 42.6], [-5.34, 9.97, 42.6], [-9.52, 5.24, 41.15], [-7.23, 4.98, 41.15], [-7.19, 12.03, 41.15], [-7.21, 8.51, 39.7], [-9.08, 7.04, 39.7], [-5.34, 9.97, 39.7], [-9.52, 5.24, 38.25], [-7.23, 4.98, 38.25], [-7.19, 12.03, 38.25], [-7.21, 8.51, 36.8], [-9.08, 7.04, 36.79], [-5.34, 9.97, 36.8], [-9.51, 5.24, 35.38], [-7.23, 4.97, 35.34], [-7.19, 12.04, 35.34], [-7.2, 8.51, 33.94], [-9.06, 7.04, 33.91], [-5.35, 9.97, 33.89], [-9.5, 5.23, 32.54], [-7.22, 4.96, 32.37], [-7.18, 12.03, 32.37], [-7.19, 8.5, 30.96], [-9.01, 7.02, 31.03], [-5.43, 10.12, 30.75], [-3.75, 6.87, 52.6], [-1.51, 6.62, 52.79], [-5.98, 7.13, 52.78], [-6.05, 3.61, 51.32], [-3.29, 8.67, 51.35], [-4.2, 5.07, 51.35], [-3.75, 6.87, 49.83], [-1.46, 6.61, 49.86], [-6.04, 7.14, 49.86], [-6.05, 3.61, 48.4], [-3.31, 8.67, 48.41], [-4.18, 5.08, 48.41], [-3.75, 6.87, 46.96], [-1.46, 6.61, 46.96], [-6.04, 7.13, 46.96], [-6.05, 3.61, 45.51], [-3.31, 8.67, 45.51], [-4.18, 5.07, 45.51], [-3.75, 6.87, 44.06], [-1.46, 6.61, 44.06], [-6.04, 7.13, 44.06], [-6.05, 3.61, 42.6], [-3.31, 8.67, 42.6], [-4.18, 5.07, 42.6], [-3.75, 6.87, 41.15], [-1.46, 6.61, 41.15], [-6.04, 7.13, 41.15], [-6.05, 3.61, 39.7], [-3.31, 8.67, 39.7], [-4.18, 5.07, 39.7], [-3.75, 6.87, 38.25], [-1.46, 6.61, 38.25], [-6.04, 7.13, 38.25], [-6.05, 3.61, 36.8], [-3.31, 8.67, 36.79], [-4.18, 5.07, 36.8], [-3.75, 6.87, 35.36], [-1.46, 6.61, 35.33], [-6.04, 7.14, 35.33], [-6.05, 3.6, 33.92], [-3.31, 8.66, 33.92], [-4.2, 5.07, 33.86], [-3.77, 6.85, 32.43], [-1.48, 6.56, 32.33], [-6.05, 7.16, 32.34], [-6.13, 3.53, 31.0], [-3.42, 8.76, 31.16], [-4.28, 5.03, 30.75], [-10.67, 10.14, 52.6], [-8.43, 9.88, 52.79], [0.94, 3.87, 52.78], [-12.98, 6.88, 51.32], [3.63, 5.41, 51.35], [-11.12, 8.33, 51.35], [-10.67, 10.14, 49.83], [-8.38, 9.87, 49.86], [0.89, 3.87, 49.86], [-12.98, 6.87, 48.4], [3.61, 5.4, 48.41], [-11.11, 8.34, 48.41], [-10.67, 10.14, 46.96], [-8.38, 9.87, 46.96], [0.89, 3.87, 46.96], [-12.98, 6.87, 45.51], [3.61, 5.41, 45.51], [-11.11, 8.34, 45.51], [-10.67, 10.14, 44.06], [-8.38, 9.87, 44.06], [0.89, 3.87, 44.06], [-12.98, 6.87, 42.6], [3.61, 5.41, 42.6], [-11.11, 8.34, 42.6], [-10.67, 10.14, 41.15], [-8.38, 9.87, 41.15], [0.89, 3.87, 41.15], [-12.98, 6.87, 39.7], [3.61, 5.41, 39.7], [-11.11, 8.34, 39.7], [-10.67, 10.14, 38.25], [-8.38, 9.87, 38.25], [0.89, 3.87, 38.25], [-12.98, 6.87, 36.8], [3.61, 5.41, 36.79], [-11.11, 8.34, 36.8], [-10.67, 10.14, 35.35], [-8.38, 9.88, 35.33], [0.88, 3.87, 35.34], [-12.97, 6.89, 33.91], [3.64, 5.42, 33.9], [-11.1, 8.35, 33.92], [-10.65, 10.17, 32.44], [-8.36, 9.85, 32.35], [0.88, 3.89, 32.37], [-12.92, 6.9, 31.01], [3.7, 5.42, 30.94], [-11.09, 8.32, 31.12]], "relaxed_positions_A": [[-6.93, 10.26, 8.5], [-9.23, 11.57, 7.69], [-9.23, 6.46, 10.11], [-6.93, 8.11, 10.24], [-6.92, 9.79, 12.5], [-9.23, 11.42, 12.5], [-9.23, 13.05, 14.81], [-6.92, 8.16, 14.81], [-6.92, 9.79, 17.12], [-9.23, 11.42, 17.12], [-9.23, 6.53, 19.42], [-6.92, 8.16, 19.42], [-6.92, 9.79, 21.73], [-9.23, 11.42, 21.73], [-9.23, 6.53, 24.04], [-6.92, 8.16, 24.04], [-6.93, 9.59, 26.51], [-9.26, 11.34, 26.4], [-9.47, 5.43, 28.88], [-6.95, 7.7, 28.59], [-6.93, 3.73, 8.5], [-9.23, 5.04, 7.69], [-4.62, 6.46, 10.11], [-2.31, 8.11, 10.24], [-2.31, 9.79, 12.5], [-9.23, 4.9, 12.5], [-9.23, 6.53, 14.81], [-2.31, 8.16, 14.81], [-6.92, 3.26, 17.12], [-9.23, 4.9, 17.12], [-4.62, 6.53, 19.42], [-2.31, 8.16, 19.42], [-2.31, 9.79, 21.73], [-9.23, 4.9, 21.73], [-4.62, 6.53, 24.04], [-2.31, 8.16, 24.04], [-6.8, 3.46, 26.19], [-9.29, 4.75, 26.2], [-4.23, 6.77, 28.78], [-1.92, 8.72, 28.75], [2.3, 3.73, 8.5], [-0.0, 5.04, 7.69], [-9.23, 12.99, 10.11], [-11.54, 8.11, 10.24], [2.31, 3.26, 12.5], [0.0, 4.9, 12.5], [0.0, 6.53, 14.81], [-11.54, 8.16, 14.81], [2.31, 3.26, 17.12], [0.0, 4.9, 17.12], [0.0, 0.0, 19.42], [-11.54, 8.16, 19.42], [-11.54, 9.79, 21.73], [0.0, 4.9, 21.73], [0.0, 0.0, 24.04], [-11.54, 8.16, 24.04], [2.25, 3.2, 26.4], [0.09, 5.0, 26.4], [4.08, 6.6, 28.52], [-11.73, 7.67, 28.62], [-2.31, 3.73, 8.5], [-4.62, 5.04, 7.69], [-0.0, 6.46, 10.11], [-2.31, 1.58, 10.24], [-2.31, 3.26, 12.5], [-4.62, 4.9, 12.5], [-4.62, 6.53, 14.81], [-2.31, 1.63, 14.81], [-2.31, 3.26, 17.12], [-4.62, 4.9, 17.12], [0.0, 6.53, 19.42], [-2.31, 1.63, 19.42], [-2.31, 3.26, 21.73], [-4.62, 4.9, 21.73], [0.0, 6.53, 24.04], [-2.31, 1.63, 24.04], [-2.26, 3.48, 26.13], [-4.52, 5.1, 26.38], [-0.11, 6.51, 28.79], [-2.47, 2.1, 28.55], [-2.59, 1.95, 52.62], [-0.35, 1.7, 52.81], [-0.2, 8.74, 52.8], [-0.28, 5.22, 51.34], [-2.13, 3.75, 51.38], [1.58, 6.68, 51.38], [-2.59, 1.95, 49.85], [-0.3, 1.69, 49.89], [-0.26, 8.74, 49.89], [-0.28, 5.22, 48.42], [-2.15, 3.75, 48.43], [1.59, 6.69, 48.44], [-2.59, 1.95, 46.98], [-0.3, 1.69, 46.99], [-0.26, 8.74, 46.98], [-0.28, 5.22, 45.53], [-2.15, 3.75, 45.53], [1.59, 6.68, 45.53], [-2.59, 1.95, 44.08], [-0.3, 1.69, 44.08], [-0.26, 8.74, 44.08], [-0.28, 5.22, 42.63], [-2.15, 3.75, 42.63], [1.59, 6.68, 42.63], [-2.59, 1.95, 41.17], [-0.3, 1.69, 41.18], [-0.26, 8.74, 41.17], [-0.28, 5.22, 39.72], [-2.15, 3.75, 39.72], [1.59, 6.68, 39.72], [-2.59, 1.95, 38.27], [-0.3, 1.69, 38.27], [-0.26, 8.74, 38.27], [-0.28, 5.22, 36.82], [-2.15, 3.75, 36.82], [1.59, 6.68, 36.82], [-2.59, 1.95, 35.36], [-0.29, 1.69, 35.35], [-0.27, 8.75, 35.35], [-0.29, 5.19, 33.93], [-2.17, 3.74, 33.88], [1.58, 6.68, 33.94], [-2.59, 1.94, 32.45], [-0.29, 1.65, 32.34], [-0.28, 8.77, 32.39], [-0.27, 5.21, 31.06], [-2.16, 3.73, 30.85], [1.5, 6.6, 31.13], [-9.51, 5.22, 52.62], [-7.27, 4.96, 52.81], [-7.13, 12.0, 52.8], [-7.2, 8.48, 51.34], [-9.05, 7.02, 51.38], [-5.35, 9.94, 51.38], [-9.51, 5.22, 49.85], [-7.22, 4.95, 49.89], [-7.18, 12.01, 49.89], [-7.2, 8.48, 48.42], [-9.07, 7.01, 48.43], [-5.33, 9.95, 48.44], [-9.51, 5.22, 46.98], [-7.22, 4.95, 46.99], [-7.18, 12.01, 46.98], [-7.2, 8.48, 45.53], [-9.07, 7.02, 45.53], [-5.33, 9.94, 45.53], [-9.51, 5.22, 44.08], [-7.22, 4.95, 44.08], [-7.18, 12.01, 44.08], [-7.2, 8.48, 42.63], [-9.07, 7.02, 42.63], [-5.33, 9.94, 42.63], [-9.51, 5.22, 41.17], [-7.22, 4.95, 41.18], [-7.18, 12.01, 41.17], [-7.2, 8.48, 39.72], [-9.07, 7.02, 39.72], [-5.33, 9.94, 39.72], [-9.51, 5.22, 38.27], [-7.22, 4.95, 38.27], [-7.18, 12.01, 38.27], [-7.2, 8.48, 36.82], [-9.07, 7.02, 36.82], [-5.33, 9.94, 36.82], [-9.51, 5.22, 35.38], [-7.22, 4.95, 35.36], [-7.19, 12.02, 35.35], [-7.2, 8.49, 33.91], [-9.06, 7.01, 33.91], [-5.33, 9.95, 33.89], [-9.5, 5.21, 32.52], [-7.22, 4.92, 32.42], [-7.16, 12.01, 32.39], [-7.19, 8.47, 31.01], [-8.98, 6.99, 30.98], [-5.41, 10.05, 30.72], [-3.74, 6.85, 52.62], [-1.5, 6.59, 52.81], [-5.97, 7.11, 52.8], [-6.05, 3.59, 51.34], [-3.28, 8.65, 51.38], [-4.19, 5.05, 51.38], [-3.74, 6.85, 49.85], [-1.45, 6.58, 49.89], [-6.03, 7.11, 49.89], [-6.05, 3.59, 48.42], [-3.3, 8.64, 48.43], [-4.18, 5.06, 48.44], [-3.74, 6.85, 46.98], [-1.45, 6.58, 46.99], [-6.03, 7.11, 46.98], [-6.05, 3.58, 45.53], [-3.3, 8.65, 45.53], [-4.18, 5.05, 45.53], [-3.74, 6.85, 44.08], [-1.45, 6.58, 44.08], [-6.03, 7.11, 44.08], [-6.05, 3.58, 42.63], [-3.3, 8.65, 42.63], [-4.18, 5.05, 42.63], [-3.74, 6.85, 41.17], [-1.45, 6.58, 41.18], [-6.03, 7.11, 41.17], [-6.05, 3.58, 39.72], [-3.3, 8.65, 39.72], [-4.18, 5.05, 39.72], [-3.74, 6.85, 38.27], [-1.45, 6.58, 38.27], [-6.03, 7.11, 38.27], [-6.05, 3.58, 36.82], [-3.3, 8.65, 36.82], [-4.18, 5.05, 36.82], [-3.75, 6.84, 35.36], [-1.45, 6.57, 35.35], [-6.04, 7.11, 35.35], [-6.05, 3.58, 33.92], [-3.31, 8.63, 33.94], [-4.19, 5.05, 33.87], [-3.75, 6.82, 32.45], [-1.46, 6.54, 32.39], [-6.04, 7.13, 32.38], [-6.13, 3.5, 31.03], [-3.42, 8.71, 31.15], [-4.27, 5.01, 30.73], [-10.66, 10.11, 52.62], [-8.43, 9.86, 52.81], [0.95, 3.85, 52.8], [-12.97, 6.85, 51.34], [3.64, 5.38, 51.38], [-11.11, 8.31, 51.38], [-10.66, 10.11, 49.85], [-8.38, 9.85, 49.89], [0.89, 3.85, 49.89], [-12.97, 6.85, 48.42], [3.62, 5.38, 48.43], [-11.1, 8.32, 48.44], [-10.66, 10.11, 46.98], [-8.38, 9.85, 46.99], [0.89, 3.85, 46.98], [-12.97, 6.85, 45.53], [3.62, 5.39, 45.53], [-11.1, 8.31, 45.53], [-10.66, 10.11, 44.08], [-8.38, 9.85, 44.08], [0.89, 3.85, 44.08], [-12.97, 6.85, 42.63], [3.62, 5.39, 42.63], [-11.1, 8.31, 42.63], [-10.66, 10.11, 41.17], [-8.38, 9.85, 41.18], [0.89, 3.85, 41.17], [-12.97, 6.85, 39.72], [3.62, 5.39, 39.72], [-11.1, 8.31, 39.72], [-10.66, 10.11, 38.27], [-8.38, 9.85, 38.27], [0.89, 3.85, 38.27], [-12.97, 6.85, 36.82], [3.62, 5.39, 36.82], [-11.1, 8.31, 36.82], [-10.66, 10.12, 35.35], [-8.36, 9.85, 35.35], [0.89, 3.85, 35.37], [-12.96, 6.86, 33.89], [3.63, 5.4, 33.92], [-11.09, 8.33, 33.94], [-10.65, 10.15, 32.45], [-8.35, 9.82, 32.39], [0.88, 3.87, 32.42], [-12.9, 6.86, 30.96], [3.68, 5.4, 30.98], [-11.03, 8.29, 31.15]], "largest_force_eV_per_A": 0.066}, "notes_on_the_results": {"warnings": ["Alone, the slab of FeAs₂ has states deep in its gap, as a face that isn't fully reconstructed does. Its bare levels, the dipole and the work may therefore be far from a real surface's, and so may the line-up where the crystals hardly bond.", "The joined cell has next to no gap in r²SCAN, so the offsets depend on how the states there are filled."]}, "run_times": ["structure search with the learned potential PET-MAD and D3 (272 atoms): 574 s on 16 vCPUs (AMD EPYC).", "r²SCAN+rVV10 potentials and edges of a bulk crystal in our DFT code, 2 runs (2 to 6 atoms): 4 to 11 s each on 16 vCPUs (AMD EPYC).", "HSE06 band edges of a bulk crystal in our DFT code, 2 runs (2 to 6 atoms): 8 to 9 s each on 16 vCPUs (AMD EPYC).", "r²SCAN+rVV10 relaxation of a slab in our DFT code (272 atoms): 1,109 s on 60 vCPUs (AMD EPYC).", "r²SCAN+rVV10 single point of a slab in our DFT code (272 atoms): 487 s on 60 vCPUs (Intel Xeon).", "r²SCAN+rVV10 relaxation of a slab in our DFT code, 2 runs (80 to 192 atoms): 92 to 672 s each on 16 vCPUs (AMD EPYC, Intel Xeon).", "r²SCAN+rVV10 single point of a slab in our DFT code, 2 runs (80 to 192 atoms): 215 to 313 s each on 16 vCPUs (AMD EPYC, Intel Xeon).", "r²SCAN+rVV10 relaxation of a slab in our DFT code, with no result as it stopped with an error, 2 runs: 641 to 670 s each on 16 vCPUs (AMD EPYC, Intel Xeon)."]}